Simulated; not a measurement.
{"formula": "MgAu5Al", "space_group": "P4/mmm", "property": "core-level binding energy in X-ray photoemission", "of": {"line": "Mg 2p3/2"}, "method": {"name": "HSE06 without the valence electrons' spin–orbit coupling, with a core electron lifted to the Fermi level on one atom in a supercell of 28 atoms, and the valence electrons relaxed (ΔSCF)", "program": "dft", "known_error": "In our tests without moments, this calculation in HSE06 missed 25 measured lines of B to Ti by 0.45 eV on average, mostly on the low side."}, "notes": ["The energies are the calculation's own, with no measured line to set their scale. In the supercell, the DFT code's search for a lower state of the electrons was off. Satellites, vibrations and surfaces are left out."], "values": {"binding_energy_from_the_fermi_level_eV": 50.12, "counted_from": "the Fermi level"}, "structure": {"cell": {"a": 4.235, "c": 6.945}, "sites": [["Mg", "1a", 0, 0, 0], ["Au", "1c", 0.5, 0.5, 0], ["Au", "4i", 0, 0.5, 0.2847], ["Al", "1d", 0.5, 0.5, 0.5]], "relaxed_in": "r²SCAN", "starting_structure": "a guess, made by putting other elements into another crystal's structure, and relaxing or resizing it with learned potentials"}, "ground_state": {"method": "r²SCAN", "program": "dft", "energy_above_hull_meV_per_atom": 5, "magnetic_order": "none"}, "notes_on_the_results": {"notes": ["The same calculation in plain r²SCAN gives 51.52 eV. Part of that difference is the core's own, and alike in all of the element's crystals."]}, "run_times": {"this_property": ["HSE06 single point (7 atoms, 300 k-points): 23 s on 16 vCPUs (AMD EPYC).", "HSE06 ΔSCF core-level binding energy from a ground state and a spin-polarised core-hole run (28 atoms, 75 k-points): 9.4 min on 32 vCPUs (AMD EPYC).", "r²SCAN single point (7 atoms, 300 k-points): 7 s on 4 vCPUs (AMD EPYC).", "r²SCAN ΔSCF core-level binding energy from a ground state and a spin-polarised core-hole run (28 atoms, 75 k-points): 41 s on 16 vCPUs (AMD EPYC).", "Together these used 5.3 vCPU-hours."]}}